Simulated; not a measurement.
{"property": "local vibrational modes of a defect", "host": "monoclinic HfO₂", "formula": "HfO2", "defect": "Na on a site of Hf", "symbol": "Na_Hf", "charge": "-3", "space_group_of_the_host": "P2_1/c", "series": ["Local modes of an atom on a site of Hf in monoclinic HfO₂", "Local modes of Na_Hf in monoclinic HfO₂, by charge", "Local modes of Na_Hf(-3) across hosts"], "method": "Every value is calculated by DFT, and not measured, in the plane-wave PAW program VASP 6.6.1, and is in the meta-GGA r²SCAN unless it's under another method's name. The cell has 96 sites, on the lattice of r²SCAN in our DFT code, with one mean-value k-point, a cutoff of 500 eV and the PAW files Hf_sv_GW, Na_pv and O_GW_new. Its charge has a uniform background, and its forces no correction for that. Each run began with a rough one in PBEsol, from neutral atoms, whose mismatch in charge can set off a BRMIX warning there. The form and spin that it starts from were the lowest at this charge in HSE06, in a search of many sites, shapes and spins in our DFT code, in which this charge is stable for some Fermi levels. That leaves out states whose carrier spreads into the host's bands. Such a search misses a lower form in about 4% of cases. r²SCAN relaxed that start, and moved the light atom (Na#1) by ±0.02 Å along three axes. The other force constants began as the perfect supercell's in r²SCAN, with guessed springs for new bonds. Those that a local mode needs were then calculated, by further moves along it, until at least 95% of it lay along calculated moves. That analysis is by our own code. To compare methods, the screened hybrid HSE06 and the GGAs PBEsol and RPBE were each set to relax the defect in that cell, and to move one light atom there along its stiffest axis. All keep that one lattice. Each method's own would change its values. There is no dispersion term, spin–orbit coupling, temperature or zero-point expansion of the lattice.", "lab_check": "For modes of heavier atoms, r²SCAN passed a check against 45 measured lines in semiconductors, with none in an oxide. It found no mode for one. Its harmonic values of the rest were 2.0% off on average and 9% at worst, and its changes between defects in one host were 8% off, with the right sign in 269 of the 270 that were over 3%. HSE06 was about 2% off, and PBEsol and RPBE 3 to 4% too low. Over both H and heavier atoms, 45 isotope shifts were 4.6% off. Most of the measured lines were read in abstracts, reviews and tables, and no mode in a gap of the host's bands was among them.", "known_error": "In 95 defects in oxides, nitrides and other crystals with wide gaps, a cell of about twice this size changed local modes by 0.5% on average and 2.6% at most, but for one that relaxed otherwise. A 2×2×2 k-mesh changed those of about 120 defects by 0.2% on average and 3% at most. Harder PAW files at 950 eV changed 115 defects' modes by 0.5% on average and 7% at most. Moving every atom changed three defects' by at most 0.2%. A mode near a band's edge can count as local in one cell and not in another, and one can be missed if it's weakly localised, above all in a gap, or if it lies mostly on a displaced neighbour. Under 1,000 cm⁻¹ HSE06's values, which come from its forces, are now and then rough. ", "definitions": "A local mode here lies outside the perfect crystal's phonon bands (over 1% above their top, or in a gap and 2.5% clear of them), and has at least 30% of its kinetic energy on the light atoms and their neighbours. The defect's other atoms may have modes of their own, which are given apart, and only where they were calculated and lie over 2% above the bands. The point group is that of the atoms within about 3 Å of the defect, to 0.05 Å. Modes that it makes degenerate are given as one, at their mean, since the cell's shape and its k-points can split them, and can lower the point group too. Wavenumbers are harmonic unless they're called anharmonic, and are for each element's commonest isotope. Whether a mode shows in infrared absorption or Raman scattering isn't calculated. A light atom's force constants and own wavenumbers are with every other atom held, along its three principal axes, and aren't lines of a spectrum. Its quartiles are those of the wavenumbers among which its kinetic energy along that axis is shared once all atoms move. Inside the host's bands these are rough, since they rest mostly on the perfect crystal's force constants, and are no sharp lines. A small v is a vacancy.", "notes": ["In the run with a net spin of 2 μB the energy stopped changing before the density was self-consistent, so that energy is rough."], "structure_in_r²SCAN": {"shape": "One Na lies on a 7-fold site of Hf, with 7 O at 2.18 to 2.42 Å.", "point_group": "C1", "atoms_Å": {"Na#1": "0.000 0.000 0.000", "O#2": "1.886 1.059 0.296", "O#3": "1.197 -1.709 -0.719", "O#4": "-0.688 1.523 -1.528", "O#5": "0.762 -0.691 2.097", "O#6": "-1.173 1.616 1.241", "O#7": "-1.695 -1.258 1.096", "O#8": "-1.216 -1.172 -1.727"}, "largest_force_left_eV/Å": 0.006}, "electrons_in_r²SCAN": {"net_spin_μB": 0, "least_gap_within_one_spin_at_the_k_point_eV": 4.73, "energies_of_other_net_spins_above_it_unrelaxed_eV": {"2 μB": 4.77}}, "top_of_the_host's_phonon_bands_in_r²SCAN": "820 cm⁻¹, from the force constants of a perfect cell of 144 sites. Those lack the long-range field of the longest longitudinal optical waves, which may lie higher, or in a gap. Without that field a gap among the optical bands can also close, and a mode in it then isn't listed.", "local_modes": "In r²SCAN none was found about Na#1, whose motion is shared among the host's own modes, or only weakly localised.", "light_atoms_in_r²SCAN": [{"atom": "Na#1", "neighbours_Å": {"O#2": 2.183, "O#3": 2.207, "O#4": 2.264, "O#5": 2.336, "O#6": 2.351, "O#7": 2.378, "O#8": 2.416}, "principal_axes": [{"axis": "-0.87 0.41 -0.27", "force_constant_eV/Å²": 7.3, "own_wavenumber_cm⁻¹": 294, "quartiles_cm⁻¹": [280, 280, 300]}, {"axis": "0.33 0.90 0.30", "force_constant_eV/Å²": 6.73, "own_wavenumber_cm⁻¹": 282, "quartiles_cm⁻¹": [270, 270, 290]}, {"axis": "0.37 0.18 -0.91", "force_constant_eV/Å²": 5.29, "own_wavenumber_cm⁻¹": 250, "quartiles_cm⁻¹": [230, 250, 250]}]}], "own_wavenumber_of_Na#1_along_its_stiffest_axis": {"by_method_cm⁻¹": {"r²SCAN": 294, "HSE06": 284, "PBEsol": 284, "RPBE": 302}, "methods'_range_as_%_of_their_mean": 6.3}, "bonds_by_method_Å": {"mean from Na#1 to O#2, O#3 and O#4": {"r²SCAN": 2.218, "HSE06": 2.226, "PBEsol": 2.222, "RPBE": 2.213}}, "host_crystal": {"primitive_cell_Å": ["5.1136 0.0000 -0.0068", "0.0000 5.1816 0.0000", "-0.8647 0.0000 5.2237"], "supercell_matrices": {"96 sites": [[0, 0, -2], [2, 0, 1], [-1, -2, 0]]}}, "run_times": ["r²SCAN relaxation, force constants and local modes, in VASP, in the small cell (96 atoms): 2,641 s on 16 vCPUs (AMD EPYC).", "HSE06 relaxation and displacements, in VASP, in the small cell (96 atoms): 3,557 s on 32 vCPUs (AMD EPYC).", "PBEsol relaxation and displacements, in VASP, in the small cell (96 atoms): 603 s on 16 vCPUs (Intel Xeon).", "RPBE relaxation and displacements, in VASP, in the small cell (96 atoms): 1,015 s on 16 vCPUs (AMD EPYC).", "r²SCAN single point at another spin, in VASP, in the small cell (96 atoms): 225 s on 32 vCPUs (AMD EPYC)."]}